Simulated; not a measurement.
{"formula": "RbAlTiO4", "space_group": "Pna2_1", "property": "Bader charges", "method": {"name": "r²SCAN, with Bader's analysis of the density", "program": "our DFT code", "known_error": "In our tests on over 100 crystals, our DFT code's and VASP's mean charges of an element differed by 0.01 e in the median, and by about 0.3 e at most, in perchlorates, where our DFT code's match a calculation with all the electrons."}, "notes": ["A Bader charge is not an oxidation state: in a salt it's usually smaller, and in an alloy it also counts how the atoms share the space.", "Our own script averages the atoms' charges, and gives any maximum of the density on a bond between two like atoms of a non-metal or metalloid to those atoms.", "The remaining notes are on the crystal's structure and ground state.", "In a wide-gap oxide of Ti, V, Nb, Ta, Mo or W, the gap in r²SCAN is typically 0 to 15% below the measured edge of absorption, by our tests."], "structure": {"cell": {"a": 8.823, "b": 9.625, "c": 5.619}, "sites": [["Rb", "4a", -0.0015, 0.2128, 0], ["Al", "4a", 0.2002, 0.5822, 0.0265], ["Ti", "4a", 0.1994, 0.4209, 0.5266], ["O", "4a", 0.0024, 0.5712, 0.0187], ["O", "4a", 0.227, 0.9608, 0.7318], ["O", "4a", 0.2287, 0.0475, 0.2406], ["O", "4a", 0.2467, 0.749, 0.1266]], "relaxed_in": "r²SCAN", "starting_structure": "a guess, made by putting other elements into another crystal's structure, and relaxing or resizing it with learned potentials"}, "values": {"mean_charges_e": {"Rb": 0.89, "Al": 2.56, "Ti": 2.26, "O": -1.43}, "mean_basin_volumes_Å3": {"Rb": 27.9, "Al": 3.6, "Ti": 8.4, "O": 19.4}}, "ground_state": {"method": "r²SCAN", "program": "our DFT code", "energy_above_hull_meV_per_atom": 5, "magnetic_order": "none"}, "notes_on_the_results": {"notes": ["The remaining notes are on the crystal's structure and ground state.", "The crystal lies 5 meV per atom above another structure of this formula, one from our own calculations in space group P6_3."]}, "run_times": {"this_property": ["Our DFT code, r²SCAN single point with Bader charges (28 atoms, 90 k-points): 39 s on 16 vCPUs (Intel Xeon)."]}}